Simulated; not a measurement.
{"film": "amorphous In–Si oxide (In:Si = 14:1)", "defect": "an oxygen vacancy", "series": "Oxygen vacancies in amorphous In–Si oxide (In:Si = 14:1), from site to site", "method": "Plane-wave PAW DFT in our DFT code, at the one k-point (¼, ¼, ¼) and at the film's own fixed lattice. r²SCAN found the structures, with the middle of a smooth cutoff at 330 eV in the searches and then at 540 eV. HSE06, DD-PBE0 and HISS are single points at those structures, at 510 eV. DD-PBE0 has 1/ε∞ = 0.252 of exact exchange, by the film's calculated ε∞, and HISS is a double range-separated hybrid. An even number of electrons was relaxed without spin, and then tested for a lower magnetic state in r²SCAN, but in the hybrids only at saddles with a narrow gap. \"HSE06, relaxed\" is no single point, but has each structure converged again in HSE06. At each charge DFT relaxed starting structures about the site, and for a full shell that stayed there a learned potential proposed more. The lowest form at the site was taken, which needn't be the lowest in the cell. Where hops were searched, it then settled, step by step, into any lower minimum that it reaches with its electrons kept, either over less than 0.2 eV or, if that minimum is no hop away, by a way no higher than its lowest hop. Values are for the settled form unless they say otherwise. A vacancy lies at that O site of the perfect film which is left over when all O are matched to those by the least movement, so it can move while trapped electrons stay on some of the same metals. An ionised one often settles at another site, and its main level then includes that move. Annealing, which wasn't done, would let an ionised one find lower sites and the glass close up further about it, and so raise its levels. Where no other start held two electrons, some moved metals or an O by 1 to 3 Å to make room for them, and how fast such a form arises is unknown. A hop moves an O or H by over 1.5 Å to another site, or changes what an H is bonded to. It keeps any trapped electrons at every minimum and saddle on its way, and in r²SCAN has a barrier back of at least 0.15 eV. Its barrier is r²SCAN's highest saddle over the start, with no zero-point energy or correction for images. Where it has several, those within 0.1 eV of that one were tested too, and some lower ones, as where its prefactor is large. Its rate adds the waiting time over any of them that lengthens the wait by a quarter or more in some method. An untested one may still be the slowest. A rate is along that one way, and counts no time in any minimum but the start. A hop's end may fall further. A single hop may be undone, so these aren't the activation energies of diffusion. Climbing-image nudged elastic bands (NEBs) ran towards the likeliest neighbouring minima. A saddle was sought at each hump, and any that converged was relaxed down both sides, until saddles, or NEBs with no hump, joined the two ends, or a few rounds had run. The lowest hops found are given, with each sort of end in turn. Rates are from harmonic transition-state theory with quantum modes and no thermal expansion, times Skodje and Truhlar's tunnelling factor for a parabolic barrier. A prefactor is one saddle's rate divided by exp(−barrier/kT), so it includes the zero-point energy, which the barrier leaves out. Every method's rate has r²SCAN's prefactor, in which any other mode within 15 cm⁻¹ of zero counts as 15. The modes are the whole cell's, at the lower cutoff. Structures and charges are r²SCAN's. A metal counts as bonded to O and to H within 2.65 and 2.45 Å for In and 2.15 and 1.95 Å for Si. A bond to O is broken or made if it passes that by 0.15 Å on both sides. Coordinates are in Å from the O, the vacant site, the H or the middle of two H.", "film's_making": "The film is modelled by 6 cubic and periodic cells of 152 atoms, with no surface and no hydrogen of their own. They're fully oxidised (In at +3, Si at +4), so no cation dopes them, and they have no carriers. A learned potential cooled each from a melt, at 30 K/ps from 1,900 to 700 K, at no pressure. Its cations began mixed at random, and cells so small can't show whether they would separate. 1 more of this film's cells was dropped for beginning to crystallise. r²SCAN relaxed the cells to zero pressure, though a cube keeps a shear stress, mostly of 1 to 2 GPa, and aged them: it put a vacancy (neutral, and +2) or a proton at each O, or a hydride beside each metal atom, relaxed, undid that and relaxed again, and kept forms that were over 0.04 eV lower with no O–O or metal–metal bond. A wider search can still find lower ones. A sputtered or ALD film isn't made so, and its structure may differ.", "known_errors": "A random sample of defects was repeated, across some tens of amorphous oxides of In or Sn with various other cations. At the same structures, 55 r²SCAN barriers differed in VASP by 0.04 eV (root mean square; 5% of their mean). Against the RPA at the same structures, 227 barriers differed by 14% of their mean in r²SCAN, 8% in HSE06, 7% in DD-PBE0 and 18% in HISS (root mean squares). On average r²SCAN's were 7% lower, and HISS's 7% higher. The following tests are of the same methods in amorphous In–Ga–Zn oxides, and not in this film. At 34 sites r²SCAN's search was repeated with twice the effort and another seed. Of their 50 lowest barriers, 37 stayed within 0.05 eV. The rest moved by a median of 24%, and three several-fold, mostly as the defect began in another form. At the full cutoff and with opposite finite differences, 12 hops' r²SCAN prefactors moved by 0.08 of a decade (root mean square; 20%), but the harmonic approximation itself wasn't tested. Converged again in cells eight times as large, in r²SCAN at the lower cutoff, 61 barriers moved by 0.10 eV (root mean square; 12% of their mean), and most where the defect rearranges the film widely. Nine more had saddles whose filled level lay over r²SCAN's conduction edge or within 0.3 eV of it, and at least four of those ionised. Even with their electrons kept at the defect, the nine fell by 25% on average (17% in HSE06 at those structures), and two by over 75%. ", "lab_check": "Nothing that this method gives for defects in this film has been checked against measurements. Against six measured amorphous oxides with Sn or Mg, HSE06's gaps were on average 31% too narrow, and HISS's and DD-PBE0's 12 and 15% off (root mean squares). What follows is of the same method in oxides of In, Ga and Zn alone. We found no measured barrier or rate that is known to be this defect's, so these values are unchecked. Models of films' anneals and transistors' drift that were built on like calculations have missed their tests against measurements.", "cell": {"atoms": "In56 Si4 O92", "side_Å": 12.58, "film's_density_g/cm³": 6.66}, "site": "cell 6, site 119 (In4), an O that was chosen at random, apart from its cell's others", "charges": [{"charge": "+2", "start": {"vacant_O_site_in_the_perfect_film": {"its_metals_(and_how_many_O_each_has)": "In at 2.17 Å (6 O), In at 2.19 Å (6 O), In at 2.29 Å (6 O), In at 2.32 Å (6 O)", "Bader_charge_e": -1.31, "electron's_potential_energy_over_the_mean_at_O_eV": 0.45}}, "search": "11 relaxations at neighbouring places, 18 NEBs and 20 saddles", "hops": [{"hop": "the vacancy moves", "saddles_on_the_way": 1, "at_the_highest": "a rearrangement on the way", "film's_change": {"furthest_move": "O by 2.02 Å", "move_over_0.5_Å": "5 O and 2 In", "bonds_broken": "7 In–O and 1 Si–O", "bonds_made": "5 In–O"}, "saddle": {"its_unstable_mode_moves_most": "In", "moving_O's_metals": "In at 2.16 Å (5 O), In at 2.18 Å (5 O), In at 2.45 Å (7 O)", "atoms_within_3.5_Å_of_the_moving_O_xyz": "O 0.00 0.00 0.00; In -1.61 1.34 0.53; In 1.67 -0.43 1.33; In 0.03 -0.06 -2.45; O -1.93 1.21 -1.58; In -1.58 -2.22 -0.98; O 0.24 -2.13 -1.94; O 1.12 0.78 2.89; O 0.47 3.14 0.46; O 2.77 -1.73 0.14; O -3.11 -0.89 -0.64", "imaginary_wavenumber_cm⁻¹": 49}, "end": {"metals_about_the_emptied_site": "In2Si"}, "end_over_the_start_eV": {"r²SCAN": -0.72, "HSE06": -0.64, "DD-PBE0": -0.64, "HISS": -0.66, "HSE06, relaxed": -0.62}, "barrier_eV": {"r²SCAN": 0.44, "HSE06": 0.51, "DD-PBE0": 0.51, "HISS": 0.61, "HSE06, relaxed": 0.52}, "barrier's_range_across_methods": {"eV": 0.16, "percent_of_their_mean": 32}, "zero-point_change_eV": -0.04, "rates": {"100 °C": {"prefactor_THz": 35.0, "log10_of_the_rate_per_second": {"r²SCAN": 7.5, "HSE06": 6.7, "DD-PBE0": 6.7, "HISS": 5.3, "HSE06, relaxed": 6.6}, "range_in_decades": 2.2}, "250 °C": {"prefactor_THz": 31.0, "log10_of_the_rate_per_second": {"r²SCAN": 9.2, "HSE06": 8.6, "DD-PBE0": 8.6, "HISS": 7.6, "HSE06, relaxed": 8.5}, "range_in_decades": 1.6}, "400 °C": {"prefactor_THz": 30.0, "log10_of_the_rate_per_second": {"r²SCAN": 10.2, "HSE06": 9.7, "DD-PBE0": 9.7, "HISS": 8.9, "HSE06, relaxed": 9.6}, "range_in_decades": 1.2}}}, {"hop": "the vacancy moves", "saddles_on_the_way": 1, "film's_change": {"furthest_move": "O by 2.46 Å", "move_over_0.5_Å": "3 O", "bonds_broken": "4 In–O", "bonds_made": "4 In–O"}, "saddle": {"its_unstable_mode_moves_most": "O", "moving_O's_metals": "In at 2.03 Å (5 O), In at 2.11 Å (6 O), In at 2.26 Å (6 O)", "atoms_within_3.5_Å_of_the_moving_O_xyz": "O 0.00 0.00 0.00; In -0.14 -0.10 -2.02; In 0.67 1.29 1.53; In 0.97 -1.93 0.64; O 0.22 -0.77 2.36; O 0.70 -2.22 -1.57; O -1.06 -2.66 0.61; In -1.87 -1.26 1.90; O -0.04 2.94 0.31; O -1.00 1.82 -2.22; O 2.53 1.80 0.41; In -2.00 2.57 -0.60; O -1.82 -1.25 -2.51", "imaginary_wavenumber_cm⁻¹": 90}, "end": {"metals_about_the_emptied_site": "In3"}, "end_over_the_start_eV": {"r²SCAN": -0.56, "HSE06": -0.57, "DD-PBE0": -0.57, "HISS": -0.58, "HSE06, relaxed": -0.56}, "barrier_eV": {"r²SCAN": 0.6, "HSE06": 0.57, "DD-PBE0": 0.58, "HISS": 0.58, "HSE06, relaxed": 0.56}, "barrier's_range_across_methods": {"eV": 0.04, "percent_of_their_mean": 7}, "zero-point_change_eV": -0.01, "rates": {"100 °C": {"prefactor_THz": 12.0, "log10_of_the_rate_per_second": {"r²SCAN": 5.0, "HSE06": 5.3, "DD-PBE0": 5.3, "HISS": 5.2, "HSE06, relaxed": 5.6}, "range_in_decades": 0.6}, "250 °C": {"prefactor_THz": 12.0, "log10_of_the_rate_per_second": {"r²SCAN": 7.3, "HSE06": 7.6, "DD-PBE0": 7.5, "HISS": 7.5, "HSE06, relaxed": 7.7}, "range_in_decades": 0.4}, "400 °C": {"prefactor_THz": 12.0, "log10_of_the_rate_per_second": {"r²SCAN": 8.6, "HSE06": 8.8, "DD-PBE0": 8.8, "HISS": 8.7, "HSE06, relaxed": 8.9}, "range_in_decades": 0.3}}}, {"hop": "the vacancy moves", "saddles_on_the_way": 2, "film's_change": {"furthest_move": "O by 2.82 Å", "move_over_0.5_Å": "1 O", "bonds_broken": "5 In–O", "bonds_made": "5 In–O"}, "saddle": {"its_unstable_mode_moves_most": "O", "moving_O's_metals": "In at 2.03 Å (5 O), In at 2.18 Å (6 O)", "atoms_within_3.5_Å_of_the_moving_O_xyz": "O 0.00 0.00 0.00; In -0.63 -0.65 1.81; In 1.32 0.37 -1.69; O -0.28 -0.74 -2.63; O 1.52 -0.41 2.29; In 1.79 1.61 1.52; In 0.03 -2.48 -1.40; O 2.79 0.65 -0.08; In 2.55 -1.44 0.72; O 2.05 -1.79 -1.33; O 0.48 2.28 -2.06; In -0.64 3.03 -0.52; O -2.89 -0.86 1.23", "imaginary_wavenumber_cm⁻¹": 171}, "end": {"metals_about_the_emptied_site": "In4"}, "end_over_the_start_eV": {"r²SCAN": 0.28, "HSE06": 0.38, "DD-PBE0": 0.39, "HISS": 0.56, "HSE06, relaxed": 0.36}, "barrier_eV": {"r²SCAN": 0.7, "HSE06": 0.81, "DD-PBE0": 0.81, "HISS": 1.0, "HSE06, relaxed": 0.82}, "barrier's_range_across_methods": {"eV": 0.29, "percent_of_their_mean": 35}, "zero-point_change_eV": -0.06, "rates": {"100 °C": {"prefactor_THz": 77.0, "log10_of_the_rate_per_second": {"r²SCAN": 4.4, "HSE06": 3.0, "DD-PBE0": 2.9, "HISS": 0.4, "HSE06, relaxed": 2.9}, "range_in_decades": 3.9}, "250 °C": {"prefactor_THz": 64.0, "log10_of_the_rate_per_second": {"r²SCAN": 7.0, "HSE06": 6.0, "DD-PBE0": 6.0, "HISS": 4.2, "HSE06, relaxed": 6.0}, "range_in_decades": 2.8}, "400 °C": {"prefactor_THz": 59.0, "log10_of_the_rate_per_second": {"r²SCAN": 8.5, "HSE06": 7.7, "DD-PBE0": 7.7, "HISS": 6.3, "HSE06, relaxed": 7.7}, "range_in_decades": 2.2}}}]}], "note_on_the_runs": "A run of rough relaxations has up to four, with the time of all and the steps of the longest.", "run_times": ["rough r²SCAN relaxations of a search, in our DFT code, 3 runs (151 atoms): 282 to 475 s each on 4 vCPUs (AMD EPYC).", "rough r²SCAN bands, with their saddles and descents, in our DFT code, 18 runs (151 atoms): 183 to 1,416 s each on 4 vCPUs (AMD EPYC, Intel Xeon).", "r²SCAN saddle search and single point, in our DFT code, 3 runs (151 atoms): 339 to 598 s each on 8 vCPUs (Intel Xeon).", "single points in HSE06, DD-PBE0, HISS, with the search for lower states, in our DFT code, 6 runs (151 atoms): 682 to 1,339 s each on 16 vCPUs (AMD EPYC, Intel Xeon).", "HSE06 saddle search and single point, in our DFT code, 3 runs (151 atoms): 693 to 1,726 s each on 16 vCPUs (AMD EPYC, Intel Xeon).", "r²SCAN relaxation and single point, in our DFT code, 3 runs (151 atoms): 303 to 388 s each on 8 vCPUs (Intel Xeon).", "HSE06 relaxation and single point, in our DFT code, 3 runs (151 atoms): 336 to 1,127 s each on 16 vCPUs (AMD EPYC, Intel Xeon).", "the whole cell's rough r²SCAN force constants, by finite differences, in our DFT code, 4 runs (151 atoms): 130 to 174 s each on one H100."]}